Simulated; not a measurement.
{"series": "Single impacts of Ar at 25 eV on bare TiN(100), after 5.6 exchanges per nm² of N for O, along the normal", "what_changes": "the aim", "about": "These values are gathered from the members' own records, and the series may have further members that aren't given here. A pair of members is compared in the methods that have both. The methods disagree on it if two put it in opposite orders, each by more than any stated margin, and it's otherwise too close to tell if one is within that margin. Signs are counted likewise. A percentage is null where the mean size is within the margin. Agreement between methods doesn't show that they're right.", "quantities": [{"quantity": "the share of its energy that the projectile takes away, in %", "methods_and_checks": ["Each value is from one trajectory of a neutral atom into a slab at rest, by Born–Oppenheimer dynamics in VASP in the functional that is named. It hasn't been checked against measurements. The periodic cells are small, which can change what leaves and the damage. Such cells were tested against much larger ones with Ar, on a learned potential. Where either cell lost an atom off its top, both lost as many in about 70%. The counts of broken bonds differed by 28% of their mean. Bonds are judged by distance."], "members": [{"member": "a point 0.1 Å from the highest Ti atom", "note": "In r²SCAN: The Ar is reflected, and keeps 3.04 eV (12.1% of its energy). Nothing else leaves within 363 fs. No bond is left broken or new.", "r²SCAN": 12.1}, {"member": "point 1 of an evenly scattered sequence", "note": "In r²SCAN: The Ar is reflected, and keeps 4.11 eV (16.4% of its energy). Nothing else leaves within 258 fs. Once relaxed, atoms of the slab that have moved by over 1 Å: 2 O (the deepest began level with the host's top), of which 1 took a like atom's place. The furthest move is 2.99 Å. Bonds between its remaining atoms that are broken: 7 Ti–O. New ones: 3 Ti–O (2.17 to 2.19 Å).", "r²SCAN": 16.4}]}, {"quantity": "the projectile's greatest depth beneath the host's highest atom, in Å", "methods_and_checks": ["Each value is from one trajectory of a neutral atom into a slab at rest, by Born–Oppenheimer dynamics in VASP in the functional that is named. It hasn't been checked against measurements."], "members": [{"member": "a point 0.1 Å from the highest Ti atom", "r²SCAN": -1.07}, {"member": "point 1 of an evenly scattered sequence", "r²SCAN": -0.29}]}, {"quantity": "the greatest kinetic energy of any of the slab's atoms, in eV", "methods_and_checks": ["Each value is from one trajectory of a neutral atom into a slab at rest, by Born–Oppenheimer dynamics in VASP in the functional that is named. It hasn't been checked against measurements."], "members": [{"member": "a point 0.1 Å from the highest Ti atom", "r²SCAN": 13.98}, {"member": "point 1 of an evenly scattered sequence", "r²SCAN": 5.08}]}, {"quantity": "the potential energy at the step with the greatest force on the projectile, in eV", "methods_and_checks": ["Single points in VASP on structures from one r²SCAN trajectory for each member, counted from the slab at rest and the projectile far away. All the methods share those structures, and what an impact leaves is partly chance, so their agreement doesn't make a jump between members a trend. No such energy has been checked against a measurement."], "members": [{"member": "a point 0.1 Å from the highest Ti atom", "r²SCAN": 15.47, "r²SCAN+rVV10": 15.27, "PBEsol": 14.67, "RPBE": 16.06}, {"member": "point 1 of an evenly scattered sequence", "r²SCAN": 12.14, "r²SCAN+rVV10": 11.9, "PBEsol": 11.28, "RPBE": 13.0}], "agreement": {"margin": 0.2, "all methods": {"on_each_member's_sign": {"agree": 2, "disagree": 0}, "on_each_pair's_order": {"agree": 1, "disagree": 0}}, "r²SCAN+rVV10 against r²SCAN": {"on_each_member's_sign": {"agree": 2, "disagree": 0}, "on_each_pair's_order": {"agree": 1, "disagree": 0}, "mean_difference": -0.22, "mean_absolute_difference_as_percent_of_the_mean_size": 1.6, "mean_absolute_difference_in_changes_between_members_as_percent_of_their_mean_size": 1.2}, "PBEsol against r²SCAN": {"on_each_member's_sign": {"agree": 2, "disagree": 0}, "on_each_pair's_order": {"agree": 1, "disagree": 0}, "mean_difference": -0.83, "mean_absolute_difference_as_percent_of_the_mean_size": 6.0, "mean_absolute_difference_in_changes_between_members_as_percent_of_their_mean_size": 1.8}, "RPBE against r²SCAN": {"on_each_member's_sign": {"agree": 2, "disagree": 0}, "on_each_pair's_order": {"agree": 1, "disagree": 0}, "mean_difference": 0.725, "mean_absolute_difference_as_percent_of_the_mean_size": 5.3, "mean_absolute_difference_in_changes_between_members_as_percent_of_their_mean_size": 8.1}}}]}